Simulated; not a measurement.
{"material": "P3₁21 Te(10-10) on I-42d CdSnAs₂(110)", "family": "junctions of semiconductors and insulators", "design": {"substrate": "CdSnAs2", "film": "Te", "fit": 1}, "method": "One abrupt interface between two stoichiometric slabs in vacuum, at 0 K, with the film strained to the substrate. Indices are on the axes of each space group's standard setting. Each crystal was relaxed beforehand in r²SCAN+rVV10 in VASP. The learned potential PET-MAD ranked its faces and endings, and with D3 chose the arrangement, and but for magnetic metals and some other magnets set the film's thinning and inner displacements and each slab's far face, which DFT holds as they are. r²SCAN+rVV10 in our DFT code (PAW, 480 eV, dipole correction) relaxed up to 6 Å on each side of the interface, and the same atoms of each slab alone, for up to three pairs of endings. The values are those of the pair with the highest work of separation less the cost of its two cuts, which is the potential's less what the bare slabs gain in DFT. Band edges are those of the unstrained bulk crystals in HSE06, plus any spin–orbit shift from r²SCAN in VASP, lined up by the atoms' potentials in each slab's middle, and followed to the interface along any field there.", "check_against_measurements": {"summary": "The valence offsets were compared with published measurements on 103 pairs, whatever face was measured, and the conduction offsets on 40, many of them derived from measured gaps. They were 0.91 and 0.93 eV off (root mean square). Half of the valence offsets were within 0.38 eV, but 19 missed by over 1 eV, and the worst by 3.9 eV. Sorted afterwards, those with a face that is said to be made neutral by a partly filled plane, or with a warning of a field, did no better than predicting no change, and those with a gap of over 6 eV were about 1.2 eV off. The work and the dipole are unchecked. About a fifth of the library was added after this comparison: most of its magnets, ordered alloys and semimetals, every crystal of over 24 atoms, and those with Pr, Nd or a noble gas.", "properties": {"valence offset": {"bar": "missed, with a mean error in a change of 0.92 eV, against a bar of 0.35 and 1.76 for predicting no change", "least_change_taken_as_resolved": "0.95 eV"}, "conduction offset": {"bar": "missed, with a mean error in a change of 0.70 eV, against a bar of 0.35 and 1.42 for predicting no change", "least_change_taken_as_resolved": "0.95 eV"}}}, "known_limit": "Our DFT code often warns that a k-mesh, which is shifted off Γ, lacks the crystal's symmetry. For 107 bulk crystals with that warning, the HSE06 gaps were within 0.1 eV of VASP's. Its effect on the slabs is untested.", "warnings": ["Nothing tests how far the two crystals would react in time, or whether this interface could be grown. Other faces, endings or oxygen contents can give very different values."], "caution": "Some of these results are doubtful; see the notes after them.", "substrate": {"formula": "CdSnAs2", "space_group": "I-42d", "lattice_lengths_A": [6.121, 6.121, 11.989], "face": "(110)", "cells_in_the_ending": 1, "outer_planes_before_relaxing": "CdSnAs₂, CdSnAs₂ at 2.2 Å", "on_the_relaxed_bare_face": "each element's outermost atom lies at a depth of 0.0 Å for As, 0.9 Å for Cd and 0.9 Å for Sn", "hse06_gap_eV": 0.19, "r2scan_rvv10_gap_without_spin_orbit_coupling_eV": 0.05, "spin_orbit_coupling_included": true, "bare_ionisation_energy_eV": 5.1, "bare_electron_affinity_eV": 4.91}, "film": {"formula": "Te", "space_group": "P3_121", "lattice_lengths_A": [4.467, 4.467, 5.95], "face": "(10-10)", "cells_in_the_ending": 1, "outer_planes_before_relaxing": "Te, Te at 1.0 Å, Te at 2.1 Å", "note": "The lattice lengths are the unstrained crystal's, and the bare levels the strained film's.", "hse06_gap_eV": 0.41, "r2scan_rvv10_gap_without_spin_orbit_coupling_eV": 0.34, "spin_orbit_coupling_included": true, "bare_ionisation_energy_eV": 4.68, "bare_electron_affinity_eV": 4.27}, "fit": "2 cells of Te(10-10) on 1 of CdSnAs₂(110), with [1-21-3] along [1-11], in 51.9 Å² and 80 atoms; the film is strained by +0.7% and −3.1% in the plane and +1.0% along its normal", "values": {"valence_offset_eV": 0.11, "conduction_offset_eV": 0.33, "work_of_separation_J_per_m2": 0.53, "shortest_distance_across_A": 2.56, "interface_dipole_eV": -0.32, "alignment": "between types I and II, as the two valence edges are nearly level"}, "standard_errors": {}, "definitions": {"valence_offset_eV": "The film's valence edge less the substrate's.", "conduction_offset_eV": "The film's conduction edge less the substrate's.", "work_of_separation_J_per_m2": "The energy to part the interface into two relaxed slabs, with the film still strained.", "shortest_distance_across_A": "The shortest distance between an atom of the substrate and one of the film.", "interface_dipole_eV": "How far joining raises the film's levels against the substrate's, from where a common vacuum level puts them."}, "search": ["the learned potential PET-MAD, with D3's dispersion, relaxed 32 placings, and has a work of separation of 0.58 J/m² for this one", "CdSnAs₂ ends, before relaxing and in one cell of its face, in CdSnAs₂, CdSnAs₂ at 2.2 Å", "Te ends, before relaxing and in one cell of its face, in Te, Te at 1.0 Å, Te at 2.1 Å", "Te is chiral, and the search may have laid it in either hand"], "other_endings": [], "bonding": "shortest distance across 2.56 Å (Te–As, the film's atom first); contacts within 1.17 times their covalent radii and 0.7 Å of both atoms' shortest: Te–As 1.9 per nm² at 2.56 Å, Te–Sn 1.9 per nm² at 2.81 Å, Te–Cd 1.9 per nm² at 3.01 Å", "structure": {"cell_A": [[7.394, 0.0, 0.0], [-2.326, 7.018, 0.0], [0.0, 0.0, 60.48]], "symbols": "As Cd Sn As As Cd Sn As As Cd Sn As As Cd Sn As As Cd Sn As As Cd Sn As As Cd Sn As As Cd Sn As As Cd Sn As As Cd Sn As As Cd Sn As Te Te Te Te Te Te Te Te Te Te Te Te Te Te Te Te Te Te Te Te Te Te Te Te Te Te Te Te Te Te Te Te Te Te Te Te", "substrate_atoms": 44, "positions_from_the_learned_potential_A": [[2.46, 6.3, 7.24], [2.22, 3.85, 8.09], [6.97, 0.18, 8.1], [-0.15, 2.71, 7.51], [-1.07, 6.18, 9.79], [1.46, 6.98, 9.63], [6.2, 3.55, 9.76], [3.75, 2.62, 9.83], [0.03, 2.66, 11.93], [7.38, 0.01, 11.97], [2.51, 3.5, 11.96], [2.56, 6.13, 11.93], [3.74, 2.62, 14.09], [-1.16, 3.51, 14.11], [1.37, 7.02, 14.11], [-1.1, 6.16, 14.12], [2.6, 6.16, 16.25], [2.53, 3.51, 16.27], [-2.33, 7.02, 16.27], [0.04, 2.62, 16.29], [-1.12, 6.13, 18.41], [1.37, 7.02, 18.43], [-1.16, 3.51, 18.43], [3.76, 2.65, 18.45], [0.06, 2.65, 20.58], [-2.33, 7.02, 20.6], [2.53, 3.51, 20.6], [2.57, 6.13, 20.62], [3.74, 2.62, 22.74], [-1.16, 3.51, 22.76], [1.37, 7.02, 22.76], [-1.1, 6.16, 22.78], [2.59, 6.17, 24.92], [2.55, 3.53, 24.9], [0.0, 0.0, 24.93], [0.07, 2.62, 24.92], [-1.15, 6.12, 27.1], [3.62, 0.07, 27.04], [-1.09, 3.47, 27.11], [3.8, 2.69, 27.08], [0.01, 2.75, 29.4], [0.03, 0.07, 29.28], [2.5, 3.61, 29.15], [2.55, 6.24, 29.22], [1.72, 0.87, 53.24], [1.07, 3.43, 52.32], [5.82, 3.19, 51.22], [2.81, 2.65, 49.27], [-0.36, 1.74, 48.26], [-0.47, 5.0, 47.23], [1.49, 0.91, 45.37], [0.91, 3.49, 44.35], [5.66, 3.25, 43.32], [2.76, 2.66, 41.46], [-0.36, 1.74, 40.44], [-0.47, 5.0, 39.41], [1.49, 0.91, 37.55], [0.91, 3.49, 36.53], [5.56, 3.3, 35.42], [2.42, 3.3, 33.75], [0.07, 2.08, 32.8], [-1.06, 5.26, 31.29], [4.26, 4.38, 53.24], [3.6, 6.94, 52.32], [0.96, 6.7, 51.22], [5.34, 6.16, 49.27], [2.17, 5.25, 48.26], [4.39, 1.49, 47.23], [4.03, 4.42, 45.37], [3.44, 7.0, 44.35], [0.8, 6.75, 43.32], [5.3, 6.17, 41.46], [2.17, 5.25, 40.44], [4.39, 1.49, 39.41], [4.03, 4.42, 37.55], [3.44, 7.0, 36.53], [0.8, 6.74, 35.54], [5.19, 6.47, 33.64], [1.4, 6.77, 31.47], [4.15, 3.0, 31.39]], "relaxed_positions_A": [[2.46, 6.3, 7.24], [2.22, 3.85, 8.09], [6.97, 0.18, 8.1], [-0.15, 2.71, 7.51], [-1.07, 6.18, 9.79], [1.46, 6.98, 9.63], [6.2, 3.55, 9.76], [3.75, 2.62, 9.83], [0.03, 2.66, 11.93], [7.38, 0.01, 11.97], [2.51, 3.5, 11.96], [2.56, 6.13, 11.93], [3.74, 2.62, 14.09], [-1.16, 3.51, 14.11], [1.37, 7.02, 14.11], [-1.1, 6.16, 14.12], [2.6, 6.16, 16.25], [2.53, 3.51, 16.27], [-2.33, 7.02, 16.27], [0.04, 2.62, 16.29], [-1.12, 6.13, 18.41], [1.37, 7.02, 18.43], [-1.16, 3.51, 18.43], [3.76, 2.65, 18.45], [0.06, 2.65, 20.58], [-2.33, 7.02, 20.6], [2.53, 3.51, 20.6], [2.57, 6.13, 20.62], [3.74, 2.62, 22.74], [-1.16, 3.51, 22.76], [1.37, 7.02, 22.76], [-1.1, 6.16, 22.78], [2.58, 6.18, 24.92], [2.55, 3.53, 24.91], [0.0, -0.01, 24.92], [0.06, 2.61, 24.93], [-1.15, 6.1, 27.08], [3.6, 0.08, 27.03], [-1.08, 3.46, 27.12], [3.81, 2.69, 27.07], [0.03, 2.74, 29.4], [0.04, 0.04, 29.29], [2.49, 3.65, 29.11], [2.54, 6.26, 29.21], [1.67, 0.97, 53.17], [1.02, 3.54, 52.25], [5.77, 3.29, 51.14], [2.76, 2.76, 49.2], [-0.41, 1.84, 48.19], [-0.52, 5.1, 47.16], [1.45, 1.01, 45.3], [0.86, 3.6, 44.28], [5.61, 3.35, 43.25], [2.71, 2.76, 41.39], [-0.41, 1.84, 40.37], [-0.52, 5.1, 39.34], [1.45, 1.01, 37.48], [0.86, 3.6, 36.46], [5.51, 3.32, 35.44], [2.44, 3.34, 33.69], [0.08, 2.11, 32.84], [-1.0, 5.27, 31.34], [4.21, 4.48, 53.17], [3.56, 7.04, 52.25], [0.91, 6.8, 51.14], [5.3, 6.26, 49.2], [2.13, 5.35, 48.19], [4.34, 1.59, 47.16], [3.98, 4.52, 45.3], [3.39, 7.11, 44.28], [0.75, 6.86, 43.25], [5.25, 6.27, 41.39], [2.13, 5.35, 40.37], [4.34, 1.59, 39.34], [3.98, 4.52, 37.48], [3.39, 7.11, 36.46], [0.68, 6.83, 35.5], [5.14, 6.46, 33.62], [1.56, 6.54, 31.55], [4.06, 3.08, 31.38]], "largest_force_eV_per_A": 0.05}, "notes_on_the_results": {"warnings": ["r²SCAN inverts CdSnAs₂'s bands, at least with spin–orbit coupling, so its shifts are those of its p and s levels at Γ, which were told apart once beforehand. Its edges are less sure for that.", "The joined cell has rearranged, moving an atom of Te in Te by 1.7 Å, and another search could end elsewhere."]}, "run_times": ["structure search with the learned potential PET-MAD and D3 (80 atoms): 136 s on 16 vCPUs (AMD EPYC).", "r²SCAN+rVV10 potentials and edges of a bulk crystal in our DFT code, 2 runs (3 to 8 atoms): 4 to 7 s each on 16 vCPUs (AMD EPYC).", "HSE06 band edges of a bulk crystal in our DFT code, 2 runs (3 to 8 atoms): 7 to 13 s each on 16 vCPUs (AMD EPYC).", "r²SCAN+rVV10 relaxation of a slab in our DFT code, 3 runs (36 to 80 atoms): 39 to 172 s each on 16 vCPUs (AMD EPYC, Intel Xeon).", "r²SCAN+rVV10 single point of a slab in our DFT code, 3 runs (36 to 80 atoms): 29 to 132 s each on 16 vCPUs (AMD EPYC)."]}